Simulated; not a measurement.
{"formula": "P2O3", "space_group": "P2_1/c", "property": "Bader charges", "method": {"name": "r²SCAN+rVV10, with Bader's analysis of the density", "program": "our DFT code", "known_error": "In our tests on over 100 crystals, our DFT code's and VASP's mean charges of an element differed by 0.01 e in the median, and by about 0.3 e at most, in perchlorates, where our DFT code's match a calculation with all the electrons."}, "notes": ["A Bader charge is not an oxidation state: in a salt it's usually smaller, and in an alloy it also counts how the atoms share the space.", "Our own script averages the atoms' charges, and gives any maximum of the density on a bond between two like atoms of a non-metal or metalloid to those atoms.", "The remaining notes are on the crystal's structure and ground state.", "The gap in r²SCAN+rVV10 is typically 20 to 30% too narrow, by our tests."], "structure": {"cell": {"a": 7.498, "b": 4.388, "c": 9.955, "beta": 116.11}, "sites": [["P", "4e", 0.017, 0.2131, 0.8609], ["P", "4e", 0.3947, 0.5438, 0.2886], ["O", "4e", 0.0904, 0.0028, 0.2922], ["O", "4e", 0.1889, 0.6554, 0.1433], ["O", "4e", 0.4723, 0.1511, 0.6823]], "relaxed_in": "r²SCAN+rVV10", "starting_structure": "a guess, made by putting other elements into another crystal's structure, and relaxing or resizing it with learned potentials"}, "values": {"mean_charges_e": {"P": 2.34, "O": -1.56}, "mean_basin_volumes_Å3": {"P": 14.0, "O": 15.1}}, "ground_state": {"method": "r²SCAN+rVV10", "program": "our DFT code", "energy_above_hull_meV_per_atom": 167, "magnetic_order": "none"}, "notes_on_the_results": {"notes": ["The remaining notes are on the crystal's structure and ground state.", "The crystal's relaxation began in space group P2_1/c with 40 atoms in the primitive cell, and ended within 0.03 Å of a smaller cell in that group."]}, "run_times": {"this_property": ["Our DFT code, r²SCAN+rVV10 single point with Bader charges (20 atoms, 140 k-points): 10 s on 16 vCPUs (AMD EPYC)."]}}